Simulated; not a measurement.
{"material": "Pnma CaZrO₃(010) on Pbca PdS₂(001)", "family": "junctions of semiconductors and insulators", "design": {"substrate": "PdS2", "film": "CaZrO3", "fit": 1}, "method": "One abrupt interface between two stoichiometric slabs in vacuum, at 0 K, with the film strained to the substrate. Indices are on the axes of each space group's standard setting. Each crystal was relaxed beforehand in r²SCAN+rVV10 in VASP. The learned potential PET-MAD ranked its faces and endings, and with D3 chose the arrangement, and but for magnetic metals and some other magnets set the film's thinning and inner displacements and each slab's far face, which DFT holds as they are. r²SCAN+rVV10 in our DFT code (PAW, 480 eV, dipole correction) relaxed up to 6 Å on each side of the interface, and the same atoms of each slab alone, for up to three pairs of endings. The values are those of the pair with the highest work of separation less the cost of its two cuts, which is the potential's less what the bare slabs gain in DFT. Band edges are those of the unstrained bulk crystals in HSE06, plus any spin–orbit shift from r²SCAN in VASP, lined up by the atoms' potentials in each slab's middle, and followed to the interface along any field there.", "check_against_measurements": {"summary": "The valence offsets were compared with published measurements on 103 pairs, whatever face was measured, and the conduction offsets on 40, many of them derived from measured gaps. They were 0.91 and 0.93 eV off (root mean square). Half of the valence offsets were within 0.38 eV, but 19 missed by over 1 eV, and the worst by 3.9 eV. Sorted afterwards, those with a face that is said to be made neutral by a partly filled plane, or with a warning of a field, did no better than predicting no change, and those with a gap of over 6 eV were about 1.2 eV off. The work and the dipole are unchecked. About a fifth of the library was added after this comparison: most of its magnets, ordered alloys and semimetals, every crystal of over 24 atoms, and those with Pr, Nd or a noble gas.", "properties": {"valence offset": {"bar": "missed, with a mean error in a change of 0.92 eV, against a bar of 0.35 and 1.76 for predicting no change", "least_change_taken_as_resolved": "0.95 eV"}, "conduction offset": {"bar": "missed, with a mean error in a change of 0.70 eV, against a bar of 0.35 and 1.42 for predicting no change", "least_change_taken_as_resolved": "0.95 eV"}}}, "warnings": ["Nothing tests how far the two crystals would react in time, or whether this interface could be grown. Other faces, endings or oxygen contents can give very different values."], "substrate": {"formula": "PdS2", "space_group": "Pbca", "lattice_lengths_A": [5.48, 5.559, 7.543], "face": "(001)", "cells_in_the_ending": 1, "outer_planes_before_relaxing": "S₂, Pd₂ at 0.6 Å, S₂ at 1.2 Å", "on_the_relaxed_bare_face": "each element's outermost atom lies at a depth of 0.0 Å for S and 0.7 Å for Pd", "hse06_gap_eV": 0.91, "r2scan_rvv10_gap_without_spin_orbit_coupling_eV": 0.12, "spin_orbit_coupling_included": true, "bare_ionisation_energy_eV": 5.35, "bare_electron_affinity_eV": 4.44}, "film": {"formula": "CaZrO3", "space_group": "Pnma", "lattice_lengths_A": [5.766, 7.999, 5.572], "face": "(010)", "cells_in_the_ending": 1, "outer_planes_before_relaxing": "O₂, Zr₂ at 0.5 Å, O₂ at 0.9 Å, Ca₂O₂ at 2.5 Å", "on_the_relaxed_bare_face": "each element's outermost atom lies at a depth of 0.0 Å for O, 0.5 Å for Zr and 2.3 Å for Ca", "note": "The lattice lengths are the unstrained crystal's, and the bare levels the strained film's.", "hse06_gap_eV": 5.63, "r2scan_rvv10_gap_without_spin_orbit_coupling_eV": 4.57, "spin_orbit_coupling_included": true, "bare_ionisation_energy_eV": 7.05, "bare_electron_affinity_eV": 1.42}, "fit": "1 cell of CaZrO₃(010) on 1 of PdS₂(001), with [001] along [100], in 30.5 Å² and 86 atoms; the film is strained by −1.7% and −3.6% in the plane and +1.9% along its normal", "values": {"valence_offset_eV": -1.58, "conduction_offset_eV": 3.15, "work_of_separation_J_per_m2": 0.75, "shortest_distance_across_A": 2.86, "interface_dipole_eV": 0.13, "alignment": "straddling (type I), with the lower conduction edge in PdS₂ and the higher valence edge in PdS₂"}, "standard_errors": {}, "definitions": {"valence_offset_eV": "The film's valence edge less the substrate's.", "conduction_offset_eV": "The film's conduction edge less the substrate's.", "work_of_separation_J_per_m2": "The energy to part the interface into two relaxed slabs, with the film still strained.", "shortest_distance_across_A": "The shortest distance between an atom of the substrate and one of the film.", "interface_dipole_eV": "How far joining raises the film's levels against the substrate's, from where a common vacuum level puts them."}, "search": ["the learned potential PET-MAD, with D3's dispersion, relaxed 32 placings of 2 pairs of endings, and has a work of separation of 0.91 J/m² for this one", "PdS₂ ends, before relaxing and in one cell of its face, in S₂, Pd₂ at 0.6 Å, S₂ at 1.2 Å", "CaZrO₃ ends, before relaxing and in one cell of its face, in O₂, Zr₂ at 0.5 Å, O₂ at 0.9 Å, Ca₂O₂ at 2.5 Å"], "other_endings": ["in the same DFT with CaZrO₃ ending in Ca₂O₂, O₂ at 1.5 Å, Zr₂ at 2.0 Å, O₂ at 2.5 Å, which ranks 0.19 J/m² behind: valence offset −0.91 eV, conduction offset +3.82 eV, dipole −0.76 eV and work of separation 0.56 J/m², with a bare ionisation energy of 5.50 eV for CaZrO₃ and Ca–S nearest across (its joined cell's furthest atom, of Ca, moved 0.27 Å)"], "bonding": "shortest distance across 2.86 Å (Zr–S, the film's atom first); contacts within 1.17 times their covalent radii and 0.7 Å of both atoms' shortest: Zr–S 6.6 per nm² at 2.86–2.87 Å", "structure": {"cell_A": [[5.48, 0.0, 0.0], [0.0, 5.559, 0.0], [0.0, 0.0, 56.0]], "symbols": "S S Pd Pd S S S S Pd Pd S S S S Pd Pd S S S S Pd Pd S S S S Pd Pd S S S S Pd Pd S S Ca Ca O O O O Zr Zr O O Ca Ca O O O O Zr Zr O O Ca Ca O O O O Zr Zr O O Ca Ca O O O O Zr Zr O O Ca Ca O O O O Zr Zr O O", "substrate_atoms": 36, "positions_from_the_learned_potential_A": [[4.91, 4.93, 7.48], [3.31, 2.15, 7.48], [2.75, 5.54, 8.13], [5.47, 2.76, 8.13], [0.58, 0.6, 8.71], [2.16, 3.38, 8.71], [3.32, 0.61, 11.22], [4.9, 3.39, 11.22], [0.0, 0.0, 11.83], [2.74, 2.78, 11.83], [2.17, 4.95, 12.45], [0.57, 2.17, 12.45], [4.91, 4.95, 14.98], [3.31, 2.17, 14.98], [2.74, 0.0, 15.6], [0.0, 2.78, 15.6], [0.57, 0.61, 16.22], [2.17, 3.39, 16.22], [3.31, 0.61, 18.76], [4.91, 3.39, 18.76], [0.0, 0.0, 19.37], [2.74, 2.78, 19.37], [2.17, 4.95, 19.99], [0.57, 2.17, 19.99], [4.91, 4.95, 22.53], [3.31, 2.17, 22.53], [2.74, 5.56, 23.13], [0.0, 2.78, 23.13], [0.58, 0.61, 23.76], [2.16, 3.4, 23.75], [3.24, 0.58, 26.34], [4.82, 3.35, 26.33], [5.39, 5.51, 26.96], [2.67, 2.73, 26.97], [2.06, 4.89, 27.54], [0.51, 2.11, 27.54], [2.8, 2.31, 48.38], [5.23, 5.09, 48.38], [3.08, 0.06, 48.52], [4.94, 2.84, 48.52], [0.85, 0.81, 46.89], [1.68, 3.59, 46.89], [5.41, 2.59, 46.51], [2.61, 5.37, 46.52], [4.38, 4.36, 46.13], [3.63, 1.58, 46.13], [2.69, 2.87, 44.47], [5.33, 0.09, 44.47], [2.08, 5.15, 44.45], [0.46, 2.37, 44.45], [3.69, 1.51, 42.91], [4.33, 4.29, 42.9], [2.64, 5.37, 42.43], [5.38, 2.59, 42.43], [1.59, 3.67, 41.97], [0.95, 0.9, 41.96], [2.56, 2.32, 40.4], [5.45, 5.1, 40.4], [3.21, 0.04, 40.4], [4.81, 2.82, 40.4], [0.95, 0.9, 38.83], [1.58, 3.68, 38.83], [5.38, 2.59, 38.36], [2.64, 5.37, 38.36], [4.33, 4.29, 37.89], [3.69, 1.52, 37.89], [2.71, 2.87, 36.32], [5.31, 0.09, 36.32], [2.07, 5.15, 36.32], [0.47, 2.37, 36.32], [3.73, 1.46, 34.82], [4.3, 4.24, 34.82], [2.65, 5.36, 34.28], [5.38, 2.59, 34.28], [1.6, 3.64, 33.83], [0.95, 0.87, 33.83], [2.52, 2.33, 32.14], [0.03, 5.11, 32.14], [3.24, 0.02, 32.27], [4.79, 2.81, 32.27], [1.05, 1.04, 30.73], [1.5, 3.82, 30.73], [5.28, 2.58, 30.29], [2.75, 5.36, 30.28], [4.45, 4.41, 29.91], [3.59, 1.63, 29.91]], "relaxed_positions_A": [[4.91, 4.93, 7.48], [3.31, 2.15, 7.48], [2.75, 5.54, 8.13], [5.47, 2.76, 8.13], [0.58, 0.6, 8.71], [2.16, 3.38, 8.71], [3.32, 0.61, 11.22], [4.9, 3.39, 11.22], [0.0, 0.0, 11.83], [2.74, 2.78, 11.83], [2.17, 4.95, 12.45], [0.57, 2.17, 12.45], [4.91, 4.95, 14.98], [3.31, 2.17, 14.98], [2.74, 0.0, 15.6], [0.0, 2.78, 15.6], [0.57, 0.61, 16.22], [2.17, 3.39, 16.22], [3.31, 0.61, 18.76], [4.91, 3.39, 18.76], [0.0, 0.0, 19.37], [2.74, 2.78, 19.37], [2.17, 4.95, 19.99], [0.57, 2.17, 19.99], [4.91, 4.95, 22.53], [3.31, 2.17, 22.53], [2.74, 5.56, 23.14], [0.0, 2.78, 23.14], [0.57, 0.61, 23.77], [2.16, 3.39, 23.77], [3.26, 0.5, 26.33], [4.84, 3.28, 26.33], [5.4, 5.43, 26.99], [2.7, 2.65, 27.0], [2.09, 4.82, 27.54], [0.53, 2.04, 27.55], [2.82, 2.35, 48.34], [5.25, 5.13, 48.34], [3.1, 0.1, 48.48], [4.96, 2.88, 48.48], [0.87, 0.85, 46.85], [1.7, 3.63, 46.85], [5.43, 2.63, 46.47], [2.63, 5.41, 46.47], [4.4, 4.4, 46.08], [3.65, 1.62, 46.09], [2.71, 2.91, 44.43], [5.35, 0.13, 44.43], [2.1, 5.19, 44.41], [0.48, 2.42, 44.41], [3.71, 1.55, 42.86], [4.35, 4.33, 42.86], [2.66, 5.41, 42.39], [5.4, 2.63, 42.39], [1.61, 3.71, 41.92], [0.97, 0.94, 41.92], [2.58, 2.36, 40.35], [5.47, 5.14, 40.35], [3.23, 0.08, 40.35], [4.83, 2.86, 40.35], [0.97, 0.94, 38.78], [1.6, 3.72, 38.79], [5.4, 2.64, 38.32], [2.66, 5.41, 38.32], [4.35, 4.33, 37.85], [3.71, 1.56, 37.85], [2.73, 2.91, 36.28], [5.33, 0.13, 36.28], [2.09, 5.19, 36.28], [0.49, 2.41, 36.28], [3.74, 1.52, 34.76], [4.32, 4.3, 34.76], [2.67, 5.41, 34.26], [5.39, 2.63, 34.25], [1.59, 3.72, 33.75], [0.99, 0.94, 33.75], [2.5, 2.35, 32.12], [0.08, 5.13, 32.12], [3.29, 0.06, 32.22], [4.77, 2.84, 32.22], [1.08, 1.05, 30.66], [1.51, 3.83, 30.66], [5.27, 2.6, 30.26], [2.79, 5.38, 30.26], [4.45, 4.4, 29.75], [3.62, 1.62, 29.74]], "largest_force_eV_per_A": 0.009}, "notes_on_the_results": {"warnings": ["In the slab of CaZrO₃, the elements' potentials have shifted from the bulk's by amounts that differ by 0.34 eV, and their mean places its edges."]}, "run_times": ["structure search with the learned potential PET-MAD and D3 (86 atoms): 255 s on 16 vCPUs (AMD EPYC).", "r²SCAN+rVV10 potentials and edges of a bulk crystal in our DFT code, 2 runs (12 to 20 atoms): 5 to 6 s each on 16 vCPUs (AMD EPYC).", "HSE06 band edges of a bulk crystal in our DFT code (12 atoms): 8 s on 16 vCPUs (AMD EPYC).", "HSE06 band edges of a bulk crystal in our DFT code (20 atoms): 22 s on 60 vCPUs (AMD EPYC).", "r²SCAN+rVV10 relaxation of a slab in our DFT code, 5 runs (36 to 86 atoms): 41 to 646 s each on 16 vCPUs (AMD EPYC, Intel Xeon).", "r²SCAN+rVV10 single point of a slab in our DFT code, 5 runs (36 to 86 atoms): 16 to 135 s each on 16 vCPUs (AMD EPYC, Intel Xeon)."]}